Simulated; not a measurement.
{"material": "Fd-3m SrPd₂(111) on R-3c RhF₃(01-12)", "family": "metals on semiconductors and insulators", "design": {"substrate": "RhF3", "film": "SrPd2", "fit": 1}, "method": "One abrupt interface between two stoichiometric slabs in vacuum, at 0 K, with the film strained to the substrate. Indices are on the axes of each space group's standard setting. Each crystal was relaxed beforehand in r²SCAN+rVV10 in VASP. The learned potential PET-MAD ranked its faces and endings, and with D3 chose the arrangement, and but for magnetic metals and some other magnets set the film's thinning and inner displacements and each slab's far face, which DFT holds as they are. r²SCAN+rVV10 in our DFT code (PAW, 480 eV, dipole correction) relaxed up to 6 Å on each side of the interface, and the same atoms of each slab alone, for up to three pairs of endings. The values are those of the pair with the highest work of separation less the cost of its two cuts, which is the potential's less what the bare slabs gain in DFT. Band edges are those of the unstrained bulk crystals in HSE06, plus any spin–orbit shift from r²SCAN in VASP, lined up by the atoms' potentials in each slab's middle, and followed to the interface along any field there.", "check_against_measurements": {"summary": "The barriers were compared with published measurements on 249 pairs, whatever face was measured and with a pair's two barriers related by its measured gap, and were 0.45 eV off for electrons and 0.53 for holes (root mean square), with the largest misses on wide gaps. Their differences between two substrates under one metal beat predicting none, though for electrons only narrowly without the gaps of over 5 eV, but those between two metals on one substrate didn't: they were 0.44 eV off against 0.38, though 70% of those measured at 0.2 eV or more had the right sign. The works were compared with those of 62 pairs, mostly from liquid drops on ceramics or glass and then raised by 28% (the median by which the solid metals' calculated surface energies exceed their liquids' measured surface tensions), and were 0.76 J/m² too high on average, most of all on nitrides, SiC and diamond, and their differences were worse than predicting none (1.04 against 0.54 J/m²). The dipole is unchecked. Where two metals' barriers were calculated to differ by 0.65 eV or more, the measured difference was typically a third of that, so a ranking of metals is the calculation's, and may not hold in real contacts. The 25 electron barriers that were calculated at 0.6 eV or less, with 1.5 eV or more for holes, were 0.5 eV too low on average. About a fifth of the library was added after this comparison: most of its magnets, ordered alloys and semimetals, every crystal of over 24 atoms, and those with Pr, Nd or a noble gas. Eleven electron barriers with those metals, seven of them Cr's, were then 0.77 eV off, or 0.43 without Cr on BN, which was 2.2 eV too low. Three more were stopped unfinished.", "properties": {"electron barrier": {"bar": "missed, with an error in a change of substrate of 0.63 eV, against a bar of 0.40 and 1.31 for predicting no change", "least_change_taken_as_resolved": "0.65 eV"}, "hole barrier": {"bar": "missed, with an error in a change of substrate of 0.80 eV, against a bar of 0.40 and 1.71 for predicting no change", "least_change_taken_as_resolved": "0.8 eV"}}, "failed": {"a barrier's change between two metals on one substrate": "an error of 0.44 eV, against a bar of 0.40 and 0.38 for predicting no change", "work of separation": "an error in a change of 1.04 J/m², against a bar of 0.45 and 0.54 for predicting no change"}}, "known_limit": "Against measurements of liquid metals on crystals with a gap, this method's works of separation did worse than predicting no change. They are those of ideal, clean faces, and can be many times the measured ones, above all on diamond, SiC and nitrides. Our DFT code often warns that a k-mesh, which is shifted off Γ, lacks the crystal's symmetry. For 107 bulk crystals with that warning, the HSE06 gaps were within 0.1 eV of VASP's. Its effect on the slabs is untested.", "warnings": ["Nothing tests how far the two crystals would react in time, or whether this interface could be grown. Other faces, endings or oxygen contents can give very different values."], "caution": "Some of these results are doubtful; see the notes after them.", "substrate": {"formula": "RhF3", "space_group": "R-3c", "lattice_lengths_A": [4.837, 4.837, 13.542], "face": "(01-12)", "cells_in_the_ending": 1, "outer_planes_before_relaxing": "F, F₂ at 1.2 Å, Rh₂ at 1.8 Å, F₂ at 2.4 Å (the cut goes through a plane of F₂, and leaves it partly filled, with F)", "on_the_relaxed_bare_face": "each element's outermost atom lies at a depth of 0.0 Å for F and 1.7 Å for Rh", "hse06_gap_eV": 3.2, "r2scan_rvv10_gap_without_spin_orbit_coupling_eV": 1.43, "spin_orbit_coupling_included": true, "bare_ionisation_energy_eV": 9.55, "bare_electron_affinity_eV": 6.35}, "film": {"formula": "SrPd2", "space_group": "Fd-3m", "lattice_lengths_A": [7.834, 7.834, 7.834], "face": "(111)", "cells_in_the_ending": 1, "outer_planes_before_relaxing": "Pd, Sr at 0.6 Å, Pd₃ at 2.3 Å", "on_the_relaxed_bare_face": "each element's outermost atom lies at a depth of 0.0 Å for Pd and 0.2 Å for Sr", "note": "The lattice lengths are the unstrained crystal's, and the bare levels the strained film's.", "bare_work_function_eV": 2.95}, "fit": "2 cells of SrPd₂(111) on 2 of RhF₃(01-12), with [10-1] along [01-1-1], in 51.4 Å² and 148 atoms; the film is strained by +0.8% and −4.2% in the plane and +1.8% along its normal", "values": {"electron_barrier_eV": 1.66, "hole_barrier_eV": 1.54, "work_of_separation_J_per_m2": 2.53, "shortest_distance_across_A": 2.21, "interface_dipole_eV": -5.05}, "standard_errors": {}, "definitions": {"electron_barrier_eV": "The substrate's conduction edge less the Fermi level.", "hole_barrier_eV": "The Fermi level less the substrate's valence edge.", "work_of_separation_J_per_m2": "The energy to part the interface into two relaxed slabs, with the film still strained.", "shortest_distance_across_A": "The shortest distance between an atom of the substrate and one of the film.", "interface_dipole_eV": "How far joining raises the film's levels against the substrate's, from where a common vacuum level puts them."}, "search": ["the learned potential PET-MAD, with D3's dispersion, relaxed 32 placings of 2 pairs of endings, and has a work of separation of 2.52 J/m² for this one", "RhF₃ ends, before relaxing and in one cell of its face, in F, F₂ at 1.2 Å, Rh₂ at 1.8 Å, F₂ at 2.4 Å (the cut goes through a plane of F₂, and leaves it partly filled, with F)", "SrPd₂ ends, before relaxing and in one cell of its face, in Pd, Sr at 0.6 Å, Pd₃ at 2.3 Å"], "other_endings": ["in the same DFT with SrPd₂ ending in Sr, Pd₃ at 1.7 Å, which ranks 0.09 J/m² behind: electron barrier 1.42 eV, hole barrier 1.78 eV, dipole −5.54 eV and work of separation 2.44 J/m², with a bare work function of 2.23 eV for SrPd₂ and Sr–F nearest across (its joined cell's furthest atom, of Sr, moved 0.71 Å; less sure, for states deep in a bare slab's gap)"], "bonding": "shortest distance across 2.21 Å (Pd–F, the film's atom first); contacts within 1.17 times their covalent radii and 0.7 Å of both atoms' shortest: Pd–F 1.9 per nm² at 2.21 Å, Sr–F 13.6 per nm² at 2.40–2.84 Å, Pd–Rh 1.9 per nm² at 2.68 Å", "structure": {"cell_A": [[0.0, 5.308, 0.0], [-9.674, 0.0, 0.0], [0.0, 0.0, 51.84]], "symbols": "F F F Rh Rh F F F F F F Rh Rh F F F F F F Rh Rh F F F F F F Rh Rh F F F F F F Rh Rh F F F F F F Rh Rh F F F F F F Rh Rh F F F F F F Rh Rh F F F F F F Rh Rh F F F F F F Rh Rh F F F F F F Rh Rh F F F F F F Rh Rh F F F F F F Rh Rh F F F F F F Rh Rh F F F Sr Pd Pd Pd Sr Pd Sr Pd Pd Pd Sr Pd Sr Pd Pd Pd Sr Pd Sr Pd Pd Pd Sr Pd Sr Pd Pd Pd Sr Pd Sr Pd Pd Pd Sr Pd", "substrate_atoms": 112, "positions_from_the_learned_potential_A": [[-0.87, 2.93, 6.51], [-3.35, 3.68, 7.55], [-4.12, 1.02, 7.54], [-4.93, 2.7, 8.2], [-2.52, 0.04, 8.2], [-1.7, 1.74, 8.82], [-0.88, 4.41, 8.81], [-3.28, 5.14, 10.01], [-4.04, 2.49, 10.01], [-0.79, 0.55, 11.17], [-1.62, 3.2, 11.17], [-2.42, 4.91, 11.78], [-4.83, 2.25, 11.79], [-4.05, 3.96, 12.4], [-3.21, 1.3, 12.4], [-0.84, 2.03, 13.57], [-1.58, 4.68, 13.57], [-3.21, 2.75, 14.73], [-4.05, 0.09, 14.73], [-4.84, 1.8, 15.35], [-2.42, 4.45, 15.35], [-1.63, 0.85, 15.96], [-0.79, 3.51, 15.96], [-3.25, 4.23, 17.13], [-4.0, 1.58, 17.13], [-0.79, 4.95, 18.29], [-1.63, 2.3, 18.29], [-2.42, 4.0, 18.91], [-4.84, 1.35, 18.91], [-4.05, 3.06, 19.53], [-3.21, 0.4, 19.53], [-0.84, 1.13, 20.69], [-1.58, 3.78, 20.69], [-3.21, 1.85, 21.86], [-4.05, 4.5, 21.86], [-4.84, 0.9, 22.47], [-2.42, 3.55, 22.47], [-1.63, 5.26, 23.09], [-0.79, 2.61, 23.09], [-3.25, 3.33, 24.25], [-4.0, 0.68, 24.25], [-0.79, 4.05, 25.42], [-1.63, 1.4, 25.42], [-2.41, 3.1, 26.03], [-4.84, 0.45, 26.02], [-4.02, 2.13, 26.66], [-3.22, 4.79, 26.65], [-0.78, 0.23, 27.89], [-1.62, 2.9, 27.79], [-3.18, 0.79, 29.02], [-4.13, 3.45, 29.0], [-4.82, 5.2, 29.54], [-2.52, 2.52, 29.74], [-1.7, 4.3, 30.37], [-0.83, 1.66, 30.44], [-4.21, 4.87, 31.39], [-5.71, 2.93, 6.51], [-8.19, 3.68, 7.55], [-8.96, 1.02, 7.54], [-0.1, 2.7, 8.2], [-7.36, 0.04, 8.2], [-6.53, 1.74, 8.82], [-5.72, 4.41, 8.81], [-8.11, 5.14, 10.01], [-8.87, 2.49, 10.01], [-5.63, 0.55, 11.17], [-6.46, 3.2, 11.17], [-7.25, 4.91, 11.78], [-9.67, 2.25, 11.79], [-8.88, 3.96, 12.4], [-8.05, 1.3, 12.4], [-5.67, 2.03, 13.57], [-6.42, 4.68, 13.57], [-8.05, 2.75, 14.73], [-8.88, 0.09, 14.73], [-9.67, 1.8, 15.35], [-7.26, 4.45, 15.35], [-6.46, 0.85, 15.96], [-5.63, 3.51, 15.96], [-8.09, 4.23, 17.13], [-8.84, 1.58, 17.13], [-5.63, 4.95, 18.29], [-6.46, 2.3, 18.29], [-7.26, 4.0, 18.91], [-9.67, 1.35, 18.91], [-8.88, 3.06, 19.53], [-8.05, 0.4, 19.53], [-5.67, 1.13, 20.69], [-6.42, 3.78, 20.69], [-8.05, 1.85, 21.86], [-8.88, 4.5, 21.86], [-9.67, 0.9, 22.47], [-7.26, 3.55, 22.47], [-6.46, 5.26, 23.09], [-5.63, 2.61, 23.09], [-8.09, 3.33, 24.25], [-8.84, 0.68, 24.25], [-5.63, 4.05, 25.42], [-6.46, 1.4, 25.42], [-7.25, 3.1, 26.04], [-9.67, 0.44, 26.06], [-8.85, 2.13, 26.69], [-8.07, 4.78, 26.7], [-5.66, 0.23, 27.8], [-6.49, 2.86, 27.81], [-8.04, 0.87, 29.22], [-8.96, 3.51, 29.22], [-0.02, 5.27, 29.71], [-7.31, 2.59, 29.84], [-6.49, 4.36, 30.27], [-5.61, 1.59, 30.36], [-9.0, 5.04, 31.57], [-9.34, 0.53, 45.33], [-2.11, 4.52, 43.68], [-2.11, 1.85, 43.68], [-9.34, 3.18, 43.67], [-9.37, 0.53, 41.96], [-1.28, 3.18, 41.39], [-2.87, 0.53, 40.8], [-0.44, 1.85, 39.11], [-0.44, 4.51, 39.11], [-2.86, 3.18, 39.11], [-2.84, 0.54, 37.39], [-9.28, 0.5, 36.87], [-1.2, 3.19, 36.1], [-8.45, 4.42, 34.63], [-8.43, 1.77, 34.65], [-1.17, 0.57, 34.59], [-0.92, 3.3, 32.41], [-2.78, 0.77, 32.51], [-4.51, 3.18, 45.33], [-6.95, 1.86, 43.68], [-6.95, 4.5, 43.68], [-4.51, 0.53, 43.67], [-4.53, 3.18, 41.96], [-6.12, 0.53, 41.39], [-7.7, 3.18, 40.8], [-5.28, 4.51, 39.11], [-5.28, 1.85, 39.11], [-7.7, 0.53, 39.11], [-7.67, 3.17, 37.39], [-4.45, 3.21, 36.86], [-6.01, 0.52, 36.07], [-3.59, 1.93, 34.66], [-3.6, 4.56, 34.6], [-6.01, 3.14, 34.57], [-6.38, 0.28, 32.35], [-7.64, 2.89, 32.42]], "relaxed_positions_A": [[-0.87, 2.93, 6.51], [-3.35, 3.68, 7.55], [-4.12, 1.02, 7.54], [-4.93, 2.7, 8.2], [-2.52, 0.04, 8.2], [-1.7, 1.74, 8.82], [-0.88, 4.41, 8.81], [-3.28, 5.14, 10.01], [-4.04, 2.49, 10.01], [-0.79, 0.55, 11.17], [-1.62, 3.2, 11.17], [-2.42, 4.91, 11.78], [-4.83, 2.25, 11.79], [-4.05, 3.96, 12.4], [-3.21, 1.3, 12.4], [-0.84, 2.03, 13.57], [-1.58, 4.68, 13.57], [-3.21, 2.75, 14.73], [-4.05, 0.09, 14.73], [-4.84, 1.8, 15.35], [-2.42, 4.45, 15.35], [-1.63, 0.85, 15.96], [-0.79, 3.51, 15.96], [-3.25, 4.23, 17.13], [-4.0, 1.58, 17.13], [-0.79, 4.95, 18.29], [-1.63, 2.3, 18.29], [-2.42, 4.0, 18.91], [-4.84, 1.35, 18.91], [-4.05, 3.06, 19.53], [-3.21, 0.4, 19.53], [-0.84, 1.13, 20.69], [-1.58, 3.78, 20.69], [-3.21, 1.85, 21.86], [-4.05, 4.5, 21.86], [-4.84, 0.9, 22.47], [-2.42, 3.55, 22.47], [-1.63, 5.26, 23.09], [-0.79, 2.61, 23.09], [-3.25, 3.33, 24.25], [-4.0, 0.68, 24.25], [-0.79, 4.05, 25.42], [-1.63, 1.4, 25.42], [-2.41, 3.1, 26.04], [-4.84, 0.45, 26.02], [-4.03, 2.14, 26.65], [-3.22, 4.8, 26.66], [-0.8, 0.22, 27.86], [-1.62, 2.89, 27.81], [-3.18, 0.77, 29.01], [-4.14, 3.42, 28.98], [-4.83, 5.17, 29.52], [-2.53, 2.5, 29.71], [-1.71, 4.28, 30.32], [-0.82, 1.65, 30.39], [-4.2, 4.79, 31.35], [-5.71, 2.93, 6.51], [-8.19, 3.68, 7.55], [-8.96, 1.02, 7.54], [-0.1, 2.7, 8.2], [-7.36, 0.04, 8.2], [-6.53, 1.74, 8.82], [-5.72, 4.41, 8.81], [-8.11, 5.14, 10.01], [-8.87, 2.49, 10.01], [-5.63, 0.55, 11.17], [-6.46, 3.2, 11.17], [-7.25, 4.91, 11.78], [-9.67, 2.25, 11.79], [-8.88, 3.96, 12.4], [-8.05, 1.3, 12.4], [-5.67, 2.03, 13.57], [-6.42, 4.68, 13.57], [-8.05, 2.75, 14.73], [-8.88, 0.09, 14.73], [-9.67, 1.8, 15.35], [-7.26, 4.45, 15.35], [-6.46, 0.85, 15.96], [-5.63, 3.51, 15.96], [-8.09, 4.23, 17.13], [-8.84, 1.58, 17.13], [-5.63, 4.95, 18.29], [-6.46, 2.3, 18.29], [-7.26, 4.0, 18.91], [-9.67, 1.35, 18.91], [-8.88, 3.06, 19.53], [-8.05, 0.4, 19.53], [-5.67, 1.13, 20.69], [-6.42, 3.78, 20.69], [-8.05, 1.85, 21.86], [-8.88, 4.5, 21.86], [-9.67, 0.9, 22.47], [-7.26, 3.55, 22.47], [-6.46, 5.26, 23.09], [-5.63, 2.61, 23.09], [-8.09, 3.33, 24.25], [-8.84, 0.68, 24.25], [-5.63, 4.05, 25.42], [-6.46, 1.4, 25.42], [-7.25, 3.1, 26.04], [-9.67, 0.44, 26.05], [-8.86, 2.14, 26.68], [-8.06, 4.79, 26.69], [-5.68, 0.23, 27.78], [-6.49, 2.87, 27.81], [-8.05, 0.85, 29.18], [-8.95, 3.5, 29.16], [-0.02, 5.24, 29.67], [-7.32, 2.57, 29.82], [-6.5, 4.34, 30.26], [-5.59, 1.58, 30.31], [-8.99, 5.0, 31.52], [-9.34, 0.56, 45.32], [-2.11, 4.55, 43.67], [-2.11, 1.88, 43.67], [-9.34, 3.21, 43.66], [-9.36, 0.56, 41.95], [-1.28, 3.21, 41.39], [-2.87, 0.56, 40.79], [-0.44, 1.89, 39.11], [-0.44, 4.54, 39.1], [-2.86, 3.21, 39.1], [-2.84, 0.57, 37.35], [-9.29, 0.55, 36.87], [-1.2, 3.22, 36.09], [-8.45, 4.44, 34.64], [-8.42, 1.77, 34.61], [-1.15, 0.59, 34.54], [-0.97, 3.29, 32.37], [-2.83, 0.81, 32.46], [-4.51, 3.22, 45.32], [-6.95, 1.89, 43.67], [-6.95, 4.53, 43.67], [-4.51, 0.56, 43.66], [-4.53, 3.21, 41.95], [-6.11, 0.56, 41.39], [-7.7, 3.21, 40.79], [-5.28, 4.54, 39.11], [-5.28, 1.89, 39.1], [-7.7, 0.56, 39.1], [-7.67, 3.2, 37.37], [-4.45, 3.24, 36.85], [-6.01, 0.55, 36.06], [-3.58, 1.99, 34.62], [-3.6, 4.61, 34.57], [-5.99, 3.18, 34.55], [-6.34, 0.36, 32.3], [-7.68, 3.01, 32.44]], "largest_force_eV_per_A": 0.03}, "notes_on_the_results": {"warnings": ["The slab of RhF₃ carries a field, by which its levels are put 0.16 eV higher at the interface than in its middle. The values are less sure for that.", "Alone, the slab of RhF₃ has states deep in its gap, as a face that isn't fully reconstructed does. Its bare levels, the dipole and the work may therefore be far from a real surface's, and so may the line-up where the crystals hardly bond."]}, "run_times": ["structure search with the learned potential PET-MAD and D3 (148 atoms): 303 s on 16 vCPUs (AMD EPYC).", "r²SCAN+rVV10 potentials and edges of a bulk crystal in our DFT code (8 atoms): 4 s on 16 vCPUs (AMD EPYC).", "HSE06 band edges of a bulk crystal in our DFT code (8 atoms): 6 s on 16 vCPUs (AMD EPYC).", "r²SCAN+rVV10 relaxation of a slab in our DFT code, 3 runs (36 to 148 atoms): 83 to 2,925 s each on 16 vCPUs (AMD EPYC, Intel Xeon).", "r²SCAN+rVV10 single point of a slab in our DFT code (148 atoms): 1,120 s on 60 vCPUs (Intel Xeon).", "r²SCAN+rVV10 relaxation of a slab in our DFT code, 2 runs (112 to 148 atoms): 85 to 546 s each on 16 vCPUs (AMD EPYC, Intel Xeon).", "r²SCAN+rVV10 single point of a slab in our DFT code (112 atoms): 177 s on 16 vCPUs (AMD EPYC).", "r²SCAN+rVV10 single point of a slab in our DFT code, 2 runs (36 atoms): 92 to 158 s each on 16 vCPUs (AMD EPYC, Intel Xeon).", "r²SCAN+rVV10 single point of a slab in our DFT code (148 atoms): 329 s on 60 vCPUs (Intel Xeon)."]}